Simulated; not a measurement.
{"property": "nucleation of a metal on a surface: a small cluster, flat against heaped", "metal": "Cu", "atoms": 2, "substrate": "Pt(111)", "series": ["Cu clusters on Pt(111), by the number of atoms", "Clusters of 2 atoms on Pt(111), by the metal", "Clusters of 2 Cu atoms, by the substrate"], "slab": "The slab was cut from the bulk crystal, and its lowest 32 atoms are held. Its cell has 64 atoms.", "method": "Plane-wave PAW DFT, with a dipole correction, a 3×3 k-mesh and 0.15 eV of Gaussian smearing, from which the energies are extrapolated to none. r²SCAN+rVV10 (cutoff 570 eV) chose the structures. RPBE (420 eV) and PBEsol (420 eV) relaxed those again wherever they give a value, with no wider search. Each of these has its own lattice constant. In the DFT code each final energy had a search for lower electronic states with collinear spins, which doesn't try every magnetic order. There is no spin–orbit, zero-point or thermal term, and no vibrations were calculated. The free atom is in each method's lowest state, which needn't be the real atom's.", "search": "The learned potentials PET-MAD-S v1.6.0 and PET-OMat-S v1.0.0 (with D3) relaxed 200 random, grown and altered starts, and any that split or came within 4.3 Å of its periodic image was dropped. r²SCAN+rVV10 at 450 eV on a 2×2 k-mesh shifted off Γ began to relax 6 of their low structures, and went on with 3, of which 1 had the full settings. A potential also chose some of the relaxations' steps, but every structure here ends on DFT's own forces (at most 0.06 eV/Å, or 0.08 in the other relaxed methods).", "definitions": "A cluster is heaped if an atom sits on top of others, or stands over 1.2 Å above one and clearly further from the slab, so an upright one counts. Any other is called flat, and can be tilted, puckered or even three-dimensional. Either may be a saddle. One under which a bond of the slab has parted counts apart, as reacted. Reactions, alloying and defects weren't searched for. But for their difference, the energies are of the lower of flat and heaped, and a positive binding is a gain.", "known_errors": "This method missed our own marks against measurements. In r²SCAN+rVV10, dimers' binding on metals had a median error of 47% (0.09 eV; always guessing the measured median gives 34%), too strong in 6 of 14, with the right sign in 10 of 11 changes over 0.1 eV. Lone atoms' binding, nearly all on metals, had a median error of 26% (0.53 eV; always guessing the measured median gives 15%), too strong in 21 of 26, with the right sign in 48 of 62 changes over 0.1 eV. Whether the flat cluster of six is the lower gave the observed wetting in 50 of 59 pairs, and wrongly said 'wets' in 9 and 'does not wet' in 0, while guessing that metals alone are wetted gets 50. No nitride, silica or passivated face was among these. A search of twice the effort from another seed, on 25 random pairs of this sort, ended over 0.1 eV lower for 8 of 129 structures and as much higher for 1 (by at most 1.2 eV, or 11% of that one's binding against free atoms). It found 6 forms that the first hadn't, and missed 3. With a denser mesh (and a metal one layer thicker) or a wider sheet, the binding per atom of 12 clusters of four against free atoms moved by at most 0.09 eV (2%). Heaped less flat moved by at most 0.11 eV (10% of its mean size), but for one case whose new search missed the lowest heap, by 2.0 eV.", "doubts": ["Some of these results are doubtful; see the notes after them."], "energies_eV": {"binding per atom, against lone adatoms": {"r²SCAN+rVV10": 0.04, "RPBE": 0.02, "PBEsol": 0.06}, "binding of the last atom, against a lone adatom": {"r²SCAN+rVV10": 0.09, "RPBE": 0.05, "PBEsol": 0.12}, "energy per atom over the bulk metal": {"r²SCAN+rVV10": 0.36, "RPBE": 0.23, "PBEsol": 0.42}, "binding per atom, against free atoms": {"r²SCAN+rVV10": 3.77, "RPBE": 2.81, "PBEsol": 3.66}}, "agreement_on_the_sign": {"binding per atom, against lone adatoms": "too close to tell, as a value is within 0.04 eV of zero"}, "forms_not_found": {"heaped": "The potentials' search gave no heaped structure, so DFT tried none."}, "structures_in_r²SCAN+rVV10": {"surface_cell_ang": [[11.1, 0.0], [5.55, 9.62]], "flat": {"shape": "a line", "raised_atoms": 0, "distances_between_neighbours_ang": [2.54], "each_atom's_nearest_in_the_slab_ang": ["Pt 2.46, Pt 2.47, Pt 2.53", "Pt 2.46, Pt 2.47, Pt 2.53"], "heights_over_the_clean_slab's_highest_atom_but_H_ang": [1.86, 1.86], "largest_move_of_a_slab_atom_but_H_ang": 0.1, "bader_charge_e": 0.62, "atoms'_Hirshfeld_moments_muB": [0.0, 0.0], "moment_of_the_cell_muB": 0.0, "work_function_eV": 5.01, "binding_within_the_cluster_lifted_off_and_frozen_eV": 1.87, "binding_of_that_frozen_cluster_to_the_slab_eV": 5.67, "distance_to_its_periodic_image_ang": 8.6, "atoms_from_its_middle_ang": ["Cu 1.27 0.00 0.00", "Cu -1.27 0.00 0.00"], "nearest_slab_atoms_ang": ["Pt 0.00 -0.93 -1.89", "Pt 1.40 1.65 -1.84", "Pt -1.40 1.65 -1.84", "Pt -2.82 -0.85 -1.81", "Pt 2.82 -0.86 -1.81"]}}, "lone_adatom": {"binding_against_the_free_atom_eV": {"r²SCAN+rVV10": 3.73, "RPBE": 2.79, "PBEsol": 3.6}, "in_r²SCAN+rVV10": {"each_atom's_nearest_in_the_slab_ang": ["Pt 2.46, Pt 2.47, Pt 2.47"], "heights_over_the_clean_slab's_highest_atom_but_H_ang": [1.83], "largest_move_of_a_slab_atom_but_H_ang": 0.08, "bader_charge_e": 0.39, "atoms'_Hirshfeld_moments_muB": [0.0], "moment_of_the_cell_muB": 0.0, "work_function_eV": 5.26}}, "free_atom's_unpaired_electrons": {"r²SCAN+rVV10": 1.0, "RPBE": 1.0, "PBEsol": 1.0}, "bulk_metal_cohesive_energy_eV": {"r²SCAN+rVV10": 4.14, "RPBE": 3.04, "PBEsol": 4.08}, "clean_slab_in_r²SCAN+rVV10": {"work_function_eV": 5.83}, "notes_on_the_results": {"doubts": ["The program questioned the state or energy of the lone adatom in r²SCAN+rVV10 (unconfirmed_nonmagnetic_state), the flat cluster in r²SCAN+rVV10 (unconfirmed_nonmagnetic_state) and the clean slab in r²SCAN+rVV10 (unconfirmed_nonmagnetic_state)."]}, "run_times": ["search for a cluster's structures on the learned potential PET-MAD-S v1.6.0, 2 runs (65 to 66 atoms): 115 to 221 s each on 8 vCPUs (AMD EPYC).", "search for a cluster's structures on the learned potential PET-OMat-S v1.0.0, 2 runs (65 to 66 atoms): 66 to 91 s each on 8 vCPUs (AMD EPYC, Intel Xeon).", "r²SCAN+rVV10 points of a first look at a cluster (first steps chosen on PET-MAD-S v1.6.0, corrected to them), in the DFT code, 5 runs (65 to 66 atoms): 103 to 190 s each on 8 vCPUs (AMD EPYC, Intel Xeon).", "r²SCAN+rVV10 points of a first look at a cluster (first steps chosen on PET-OMat-S v1.0.0, corrected to them), in the DFT code, 4 runs (65 to 66 atoms): 85 to 183 s each on 8 vCPUs (AMD EPYC, Intel Xeon).", "r²SCAN+rVV10 points that relax a cluster (first steps chosen on PET-OMat-S v1.0.0, corrected to them), in the DFT code, 3 runs (65 to 66 atoms): 46 to 175 s each on 8 vCPUs (AMD EPYC, Intel Xeon).", "r²SCAN+rVV10 points that relax a cluster, with the search for lower states (first steps chosen on PET-OMat-S v1.0.0, corrected to them), in the DFT code (66 atoms): 2,090 s on 16 vCPUs (AMD EPYC).", "RPBE points that relax a cluster, with the search for lower states (first steps chosen on PET-OMat-S v1.0.0, corrected to them), in the DFT code (66 atoms): 249 s on 16 vCPUs (AMD EPYC).", "PBEsol points that relax a cluster, with the search for lower states (first steps chosen on PET-OMat-S v1.0.0, corrected to them), in the DFT code (66 atoms): 210 s on 16 vCPUs (AMD EPYC).", "r²SCAN+rVV10 single points of a cluster lifted off its slab, with the search for lower states, in the DFT code (2 atoms): 38 s on 8 vCPUs (AMD EPYC).", "r²SCAN+rVV10 relaxation of a bulk metal in the DFT code, 2 runs (1 atoms): 10 s each on 8 vCPUs (AMD EPYC).", "r²SCAN+rVV10 relaxation of a clean slab (64 atoms): 1,305 s on 16 vCPUs (AMD EPYC).", "test of whether clusters break a slab's bonds, on the learned potential PET-MAD-S v1.6.0 (68 atoms): 81 s on 4 vCPUs (AMD EPYC).", "test of whether clusters break a slab's bonds, on the learned potential PET-OMat-S v1.0.0 (68 atoms): 50 s on 4 vCPUs (AMD EPYC).", "r²SCAN+rVV10 points that relax a cluster, with the search for lower states (first steps chosen on PET-MAD-S v1.6.0, corrected to them), in the DFT code, 2 runs (65 atoms): 1,349 to 2,004 s each on 16 vCPUs (AMD EPYC).", "RPBE relaxation of a bulk metal in the DFT code, 2 runs (1 atoms): 6 to 8 s each on 8 vCPUs (AMD EPYC).", "RPBE relaxation of a clean slab, 2 runs (64 atoms): 14 to 230 s each on 16 vCPUs (AMD EPYC).", "RPBE points that relax a cluster, with the search for lower states (first steps chosen on PET-MAD-S v1.6.0, corrected to them), in the DFT code (65 atoms): 360 s on 16 vCPUs (Intel Xeon).", "PBEsol relaxation of a bulk metal in the DFT code, 2 runs (1 atoms): 7 s each on 8 vCPUs (AMD EPYC).", "PBEsol relaxation of a clean slab, 2 runs (64 atoms): 18 to 236 s each on 16 vCPUs (AMD EPYC).", "PBEsol points that relax a cluster, with the search for lower states (first steps chosen on PET-MAD-S v1.6.0, corrected to them), in the DFT code (65 atoms): 249 s on 16 vCPUs (AMD EPYC).", "r²SCAN+rVV10 single point of a clean slab, with the search for lower states, in the DFT code (64 atoms): 1,321 s on 16 vCPUs (AMD EPYC).", "r²SCAN+rVV10 states of a free atom in the DFT code (1 atoms): 40 s on 8 vCPUs (AMD EPYC).", "RPBE single point of a clean slab, with the search for lower states, in the DFT code (64 atoms): 271 s on 16 vCPUs (AMD EPYC).", "RPBE states of a free atom in the DFT code (1 atoms): 11 s on 8 vCPUs (AMD EPYC).", "PBEsol single point of a clean slab, with the search for lower states, in the DFT code (64 atoms): 246 s on 16 vCPUs (AMD EPYC).", "PBEsol states of a free atom in the DFT code (1 atoms): 11 s on 8 vCPUs (AMD EPYC)."]}